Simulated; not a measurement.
{"material": "P4/mmm FePt(001) on P4/nmm LaCuOS(001)", "family": "metals on semiconductors and insulators", "design": {"substrate": "LaCuOS", "film": "FePt", "fit": 1}, "method": "One abrupt interface between two stoichiometric slabs in vacuum, at 0 K, with the film strained to the substrate. Indices are on the axes of each space group's standard setting. Each crystal was relaxed beforehand in r²SCAN+rVV10 in VASP. The learned potential PET-MAD ranked its faces and endings, and with D3 chose the arrangement, and but for magnetic metals and some other magnets set the film's thinning and inner displacements and each slab's far face, which DFT holds as they are. r²SCAN+rVV10 in our DFT code (PAW, 480 eV, dipole correction) relaxed up to 6 Å on each side of the interface, and the same atoms of each slab alone, for up to three pairs of endings. The values are those of the pair with the highest work of separation less the cost of its two cuts, which is the potential's less what the bare slabs gain in DFT. Band edges are those of the unstrained bulk crystals in HSE06, plus any spin–orbit shift from r²SCAN in VASP, lined up by the atoms' potentials in each slab's middle, and followed to the interface along any field there.", "check_against_measurements": {"summary": "The barriers were compared with published measurements on 249 pairs, whatever face was measured and with a pair's two barriers related by its measured gap, and were 0.45 eV off for electrons and 0.53 for holes (root mean square), with the largest misses on wide gaps. Their differences between two substrates under one metal beat predicting none, though for electrons only narrowly without the gaps of over 5 eV, but those between two metals on one substrate didn't: they were 0.44 eV off against 0.38, though 70% of those measured at 0.2 eV or more had the right sign. The works were compared with those of 62 pairs, mostly from liquid drops on ceramics or glass and then raised by 28% (the median by which the solid metals' calculated surface energies exceed their liquids' measured surface tensions), and were 0.76 J/m² too high on average, most of all on nitrides, SiC and diamond, and their differences were worse than predicting none (1.04 against 0.54 J/m²). The dipole is unchecked. Where two metals' barriers were calculated to differ by 0.65 eV or more, the measured difference was typically a third of that, so a ranking of metals is the calculation's, and may not hold in real contacts. The 25 electron barriers that were calculated at 0.6 eV or less, with 1.5 eV or more for holes, were 0.5 eV too low on average. About a fifth of the library was added after this comparison: most of its magnets, ordered alloys and semimetals, every crystal of over 24 atoms, and those with Pr, Nd or a noble gas. Eleven electron barriers with those metals, seven of them Cr's, were then 0.77 eV off, or 0.43 without Cr on BN, which was 2.2 eV too low. Three more were stopped unfinished.", "properties": {"electron barrier": {"bar": "missed, with an error in a change of substrate of 0.63 eV, against a bar of 0.40 and 1.31 for predicting no change", "least_change_taken_as_resolved": "0.65 eV"}, "hole barrier": {"bar": "missed, with an error in a change of substrate of 0.80 eV, against a bar of 0.40 and 1.71 for predicting no change", "least_change_taken_as_resolved": "0.8 eV"}}, "failed": {"a barrier's change between two metals on one substrate": "an error of 0.44 eV, against a bar of 0.40 and 0.38 for predicting no change", "work of separation": "an error in a change of 1.04 J/m², against a bar of 0.45 and 0.54 for predicting no change"}}, "known_limit": "Against measurements of liquid metals on crystals with a gap, this method's works of separation did worse than predicting no change. They are those of ideal, clean faces, and can be many times the measured ones, above all on diamond, SiC and nitrides.", "warnings": ["Nothing tests how far the two crystals would react in time, or whether this interface could be grown. Other faces, endings or oxygen contents can give very different values."], "caution": "Some of these results are doubtful; see the notes after them.", "substrate": {"formula": "LaCuOS", "space_group": "P4/nmm", "lattice_lengths_A": [3.965, 3.965, 8.464], "face": "(001)", "cells_in_the_ending": 1, "outer_planes_before_relaxing": "Cu, S at 1.3 Å, La at 3.0 Å (the cut goes through a plane of Cu₂, and leaves it partly filled, with Cu)", "on_the_relaxed_bare_face": "each element's outermost atom lies at a depth of 0.0 Å for Cu, 0.8 Å for S, 2.5 Å for La and 3.8 Å for O", "hse06_gap_eV": 2.86, "r2scan_rvv10_gap_without_spin_orbit_coupling_eV": 1.91, "spin_orbit_coupling_included": true, "bare_ionisation_energy_eV": 5.02, "bare_electron_affinity_eV": 2.17}, "film": {"formula": "FePt", "space_group": "P4/mmm", "lattice_lengths_A": [2.727, 2.727, 3.709], "face": "(001)", "cells_in_the_ending": 1, "outer_planes_before_relaxing": "Fe, Pt at 1.9 Å", "on_the_relaxed_bare_face": "each element's outermost atom lies at a depth of 0.0 Å for Fe and 1.7 Å for Pt", "note": "The lattice lengths are the unstrained crystal's, and the bare levels the strained film's.", "bare_work_function_eV": 4.27}, "fit": "2 cells of FePt(001) on 1 of LaCuOS(001), with [1-10] along [100], in 15.7 Å² and 40 atoms; the film is strained by +2.8% and +2.8% in the plane and −3.1% along its normal", "values": {"electron_barrier_eV": 1.6, "hole_barrier_eV": 1.26, "work_of_separation_J_per_m2": 2.63, "shortest_distance_across_A": 2.45, "interface_dipole_eV": 0.5}, "standard_errors": {}, "definitions": {"electron_barrier_eV": "The substrate's conduction edge less the Fermi level.", "hole_barrier_eV": "The Fermi level less the substrate's valence edge.", "work_of_separation_J_per_m2": "The energy to part the interface into two relaxed slabs, with the film still strained.", "shortest_distance_across_A": "The shortest distance between an atom of the substrate and one of the film.", "interface_dipole_eV": "How far joining raises the film's levels against the substrate's, from where a common vacuum level puts them."}, "search": ["the learned potential PET-MAD, with D3's dispersion, relaxed 32 placings of 2 pairs of endings, and has a work of separation of 3.27 J/m² for this one", "LaCuOS ends, before relaxing and in one cell of its face, in Cu, S at 1.3 Å, La at 3.0 Å (the cut goes through a plane of Cu₂, and leaves it partly filled, with Cu)", "FePt ends, before relaxing and in one cell of its face, in Fe, Pt at 1.9 Å", "the potential has no spin, and was given Cr in place of Fe", "in the search, ferromagnetic FePt kept its bulk's structure throughout"], "other_endings": ["in the same DFT with FePt ending in Pt, Fe at 1.9 Å, which ranks 0.23 J/m² behind: electron barrier 2.11 eV, hole barrier 0.75 eV, dipole +0.88 eV and work of separation 2.34 J/m², with a bare work function of 5.16 eV for FePt and Pt–Cu nearest across (its joined cell's furthest atom, of Cu, moved 0.26 Å)"], "bonding": "shortest distance across 2.45 Å (Fe–Cu, the film's atom first); contacts within 1.17 times their covalent radii and 0.7 Å of both atoms' shortest: Fe–Cu 25.4 per nm² at 2.45–2.58 Å, Fe–S 6.4 per nm² at 2.56 Å", "structure": {"cell_A": [[3.965, 0.0, 0.0], [0.0, 3.965, 0.0], [0.0, 0.0, 51.84]], "symbols": "Cu S La O O La S Cu Cu S La O O La S Cu Cu S La O O La S Cu Pt Fe Pt Fe Pt Fe Pt Fe Pt Fe Pt Fe Pt Fe Pt Fe", "substrate_atoms": 24, "positions_from_the_learned_potential_A": [[3.96, 3.95, 6.59], [0.0, 1.97, 7.38], [1.98, 0.0, 9.13], [0.0, 0.0, 10.37], [1.98, 1.98, 10.39], [0.0, 1.98, 11.65], [1.98, 0.0, 13.24], [0.0, 0.0, 14.59], [1.98, 1.98, 14.59], [0.0, 1.98, 15.94], [1.98, 0.0, 17.55], [0.0, 0.0, 18.82], [1.98, 1.98, 18.82], [0.0, 1.98, 20.09], [1.98, 0.0, 21.7], [0.0, 0.0, 23.05], [1.98, 1.98, 23.05], [0.0, 1.98, 24.4], [1.98, 0.0, 26.0], [0.0, 0.0, 27.25], [1.98, 1.98, 27.28], [3.96, 1.98, 28.52], [1.98, 0.0, 30.17], [1.98, 1.99, 31.18], [1.98, 1.99, 45.25], [1.98, 0.0, 43.45], [1.98, 1.99, 41.65], [1.98, 0.0, 39.85], [1.98, 1.99, 38.06], [1.98, 0.0, 36.26], [1.98, 1.99, 34.46], [1.98, 0.0, 32.66], [3.96, 0.0, 45.25], [3.96, 1.99, 43.45], [3.96, 0.0, 41.65], [3.96, 1.99, 39.85], [3.96, 0.0, 38.06], [3.96, 1.99, 36.26], [3.96, 0.0, 34.46], [3.96, 1.99, 32.66]], "relaxed_positions_A": [[3.96, 3.95, 6.59], [0.0, 1.97, 7.38], [1.98, 0.0, 9.13], [0.0, 0.0, 10.37], [1.98, 1.98, 10.39], [0.0, 1.98, 11.65], [1.98, 0.0, 13.24], [0.0, 0.0, 14.59], [1.98, 1.98, 14.59], [0.0, 1.98, 15.94], [1.98, 0.0, 17.55], [0.0, 0.0, 18.82], [1.98, 1.98, 18.82], [0.0, 1.98, 20.09], [1.98, 0.0, 21.7], [0.0, 0.0, 23.05], [1.98, 1.98, 23.05], [0.0, 1.98, 24.4], [1.99, 0.0, 26.02], [0.01, 0.0, 27.28], [1.99, 1.98, 27.3], [3.97, 1.98, 28.56], [1.99, -0.0, 30.21], [2.0, 1.98, 31.33], [1.91, 1.97, 45.46], [1.91, -0.01, 43.66], [1.91, 1.97, 41.87], [1.91, -0.01, 40.07], [1.91, 1.97, 38.27], [1.91, -0.02, 36.46], [1.91, 1.97, 34.66], [1.83, -0.0, 32.76], [3.89, -0.01, 45.46], [3.89, 1.97, 43.66], [3.89, -0.01, 41.87], [3.89, 1.97, 40.07], [3.89, -0.01, 38.27], [3.89, 1.97, 36.48], [3.88, -0.01, 34.63], [3.97, 1.97, 32.97]], "largest_force_eV_per_A": 0.072}, "notes_on_the_results": {"warnings": ["LaCuOS's bare levels, and so the dipole, are those of its partly filled plane, and may be far from a real surface's. So may the line-up, where the crystals hardly bond."]}, "run_times": ["structure search with the learned potential PET-MAD and D3 (40 atoms): 100 s on 16 vCPUs (AMD EPYC).", "r²SCAN+rVV10 potentials and edges of a bulk crystal in our DFT code (8 atoms): 4 s on 16 vCPUs (AMD EPYC).", "HSE06 band edges of a bulk crystal in our DFT code (8 atoms): 9 s on 16 vCPUs (AMD EPYC).", "r²SCAN+rVV10 relaxation of a slab in our DFT code, 5 runs (16 to 40 atoms): 30 to 324 s each on 16 vCPUs (AMD EPYC, Intel Xeon).", "r²SCAN+rVV10 single point of a slab in our DFT code, 5 runs (16 to 40 atoms): 37 to 191 s each on 16 vCPUs (AMD EPYC, Intel Xeon)."]}